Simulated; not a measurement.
{"formula": "CaPdF5", "space_group": "C2/c", "property": "orbital make-up of the electronic states", "method": {"name": "r²SCAN, with Löwdin's projections of the states", "program": "our DFT code", "known_error": "In our tests on 61 crystals, our DFT code and VASP agreed within 0.05 eV on a centre and 1 point on a share nine times in ten, but another choice of orbitals often changes a share by 10 to 60% of itself, and typically moves a centre by 0.1 eV, or by 0.3 for an early metal's d and 0.7 for a metal's p."}, "notes": ["Our DFT code projects the states on free atoms' orbitals, made orthogonal by Löwdin's method, and our own script averages over energy, so counts and shares are approximate.", "A shell's centre is the mean energy of the middle 80% of its filled states, over all its element's atoms, and its marks are the means around their 10% and 90% points. Its count includes its share of the bonds, so a formally empty shell has one too.", "What a shell has below the lowest energy that is counted, as in the 2s bands of N, O and F, is left out, so its count can be short.", "Energies are from the valence-band top, and states are counted down to −12 eV. A shell may have gaps between its marks, so its centre is a mean and needn't be a level. Weight in a distant band can pull a mark far out, and the centre too.", "The shares of the highest filled and the lowest empty state are means over any states that are degenerate with them. Those within 0.3 eV can differ, since a flatter band nearby can outweigh that state.", "The rest of the states lies in shells that aren't named, such as most elements' outer s, or in no orbital, as between the atoms. Most metals' empty p shells aren't projected on, so their neighbours' counts and shares take in part of that weight.", "The empty d shell of Ca is projected on for the shares, and not for the counts.", "The d shell of Ca is wide enough to take in part of the neighbours' states, so its weight in the filled states can be too high.", "The remaining notes are on the crystal's structure and ground state.", "r²SCAN can choose the wrong magnetic order, or give one to a crystal that really has none."], "caution": "The crystal's structure or ground state is in some doubt; see the notes after the results.", "values": {"filled_shells": {"Pd 4d": {"electrons_per_atom": 7.9, "centre_eV": -3.13, "lower_mark_eV": -6.4, "upper_mark_eV": -0.8}, "F 2p": {"electrons_per_atom": 5.7, "centre_eV": -4.07, "lower_mark_eV": -6.0, "upper_mark_eV": -2.3}}, "shares_within_0.3_eV_of_the_valence_band_top_percent": {"Pd 4d": 56, "F 2p": 38, "Ca 3d": 1, "the rest": 5}, "shares_within_0.3_eV_of_the_conduction_band_bottom_percent": {"Pd 4d": 56, "F 2p": 37, "Ca 3d": 2, "the rest": 6}, "shares_of_the_highest_filled_state_percent": {"Pd 4d": 53, "F 2p": 41, "Ca 3d": 1, "the rest": 5}, "shares_of_the_lowest_empty_state_percent": {"Pd 4d": 58, "F 2p": 33, "Ca 3d": 1, "the rest": 8}}, "structure": {"cell": {"a": 9.207, "b": 6.43, "c": 8.121, "beta": 116.32}, "sites": [["Ca", "4e", 0, 0.4574, 0.25], ["Pd", "4a", 0, 0, 0], ["F", "4e", 0, 0.0972, 0.25], ["F", "8f", 0.0082, 0.3055, 0.972], ["F", "8f", 0.2338, 0.0145, 0.6202]], "relaxed_in": "r²SCAN", "starting_structure": "a guess, made by putting other elements into another crystal's structure, and relaxing or resizing it with learned potentials"}, "ground_state": {"method": "r²SCAN", "program": "our DFT code", "energy_above_hull_meV_per_atom": 23, "magnetic_order": "antiferromagnetic"}, "notes_on_the_results": {"notes": ["The remaining notes are on the crystal's structure and ground state.", "Without a U, the gap in r²SCAN of a compound with moments on an open d shell can be several times too narrow."]}, "run_times": {"this_property": ["Our DFT code, r²SCAN single point with density of states, 2 runs (14 atoms, 5×5×5 k-mesh, 12×12×12 k-mesh for the density of states, spin-polarised): 2.7 to 3.2 min each on 16 vCPUs (AMD EPYC).", "Of these, the runs added for the analysis of the shells (methods run: r²SCAN) used 44 vCPU-minutes.", "Of these, the runs added for the analysis of the band edges (methods run: r²SCAN) used 51 vCPU-minutes.", "A calculation may also rest on runs that weren't added for it."]}}